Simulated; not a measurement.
{"formula": "Zr4TaGa3", "space_group": "I4/mcm", "property": "magnetic ground state among collinear orders", "method": {"name": "r²SCAN", "program": "dft", "known_error": "On metals with no moment on V to Ni or in an f shell in our tests, it told rightly whether a magnet has a net moment or is an antiferromagnet in 4 of 7, gave moments to 7 of 18 that have no magnetic order, and made weak magnets' moments several times too large. Its competing phases and elements may have used any of our builds. Put on one zero, their energies agreed within 0.13 meV per atom in nine of ten, but about one magnetic run in fifty ended in another state."}, "notes": ["The moments are spins alone, and a site's is that within a sphere whose radius is about 0.4 of its atom's shortest bond.", "The values with spin–orbit coupling rest on a further run, with no atom moved and the spins started along c. All the others leave it out."], "caution": "Some of these results are doubtful; see the notes after them.", "values": {"magnetic_order": "antiferromagnetic", "kind_of_order_is_decided_in_this_method": false, "net_moment_μB_per_formula_unit": 0.0, "site_moments_μB": {"Zr": [0.31, -0.31], "Ta": [0.07, -0.07]}, "with_spin_orbit": {"sizes_of_spin_moments_μB": {"Zr": 0.32}}, "without_it_on_the_same_k_points": {"sizes_of_spin_moments_μB": {"Zr": 0.32}}, "list_of_orders": [{"order": "the ground state's order (spins opposed in none of the Zr–Zr pairs at 3.20 Å, all at 3.43 Å and all at 3.58 Å)", "energy_meV_per_magnetic_atom": -3.8}, {"order": "parallel spins", "energy_meV_per_magnetic_atom": 0}, {"order": "spins opposed in all of the Zr–Zr pairs at 3.43 Å (0.3 μB on only half of the Zr)", "energy_meV_per_magnetic_atom": 10.5}, {"order": "spins opposed in none of the Zr–Zr pairs at 3.20 Å, all at 3.43 Å and half at 3.58 Å (0.3 μB on only half of the Zr)", "energy_meV_per_magnetic_atom": 11.8}]}, "structure": {"cell": {"a": 10.733, "c": 5.362}, "sites": [["Zr", "16k", 0.0812, 0.2218, 0], ["Ta", "4b", 0, 0.5, 0.25], ["Ga", "4a", 0, 0, 0.25], ["Ga", "8h", 0.1576, 0.6576, 0]], "relaxed_in": "r²SCAN", "starting_structure": "a guess, made by putting other elements into another crystal's structure, and relaxing or resizing it with learned potentials"}, "ground_state": {"method": "r²SCAN", "program": "dft", "energy_above_hull_meV_per_atom": 8}, "notes_on_the_results": {"notes": ["By their coarse meshes of k-points, the list's energies can be several meV off.", "The magnetic order is undecided, since the lowest states are too close to rank with confidence. One of them has a net moment of 1.9 μB per formula unit, and the values are for another. Spins are parallel out to 3.20 Å, and opposed in all of the Zr–Zr pairs at 3.43 Å and in all at 3.58 Å. DFT often gives a metal weak moments that the real one lacks, so this one's may not be real.", "This is the lowest state found from 32 collinear starts. The list's distances and energies, per Zr, are from rougher runs with fewer k-points, on the structure relaxed from parallel spins. With the two compared states relaxed and with the full k-points, this state lies 3.2 meV per Zr below parallel spins. The list leaves out further states, from +11.8 up."]}}